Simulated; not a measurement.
{"title": "Ordered monolayers of R–SH (R = 11-hydroxyundecyl) on bare Mo(110)", "method": "Plane-wave PAW DFT in VASP 6.6.1, at 0 K with no vibrations. rev-vdW-DF2 relaxed the structures, and r²SCAN+rVV10, optB88-vdW and BEEF-vdW are single points on those. The three vdW-DFs use VASP's recommended PAW datasets at 500 eV, and r²SCAN+rVV10 harder ones at 600 eV. The single points have real-space projectors, a dipole correction and on a metal a finer mesh of k-points than the relaxations. Smearing is Gaussian, of 0.15 eV on a metal and otherwise 0.03, and energies are extrapolated to none. At each density, rigid molecules with extended chains were packed from random starts, the learned potential PET-MAD-S with D3 relaxed and varied the best of those, and DFT relaxed the lowest few. The free molecule is the lowest of up to four conformers, with its chain extended.", "known_errors": "This kind of calculation missed our marks against measured monolayers, each of which was compared at its measured density, or else at the one with the lowest energy per molecule. For 33 layers the change of work function was off by 0.5 to 0.6 eV (69 to 87%, by the functional), mostly too negative, which is about as poor as guessing one value. Only 8 of those were measured from a clean face, and there rev-vdW-DF2 was off by 0.4 eV (56%). The tilts of 22 were off by 23° (109%), mostly too large. The thicknesses of 13 were off by 18%, and the densities of 18 by 19%, both mostly too small. The energies are unchecked. A second, harder search of 55 random layers found a packing over 0.1 eV lower for 3 of them, by up to 0.3 eV (16%). It moved their changes of work function, which depend strongly on the packing, by about 0.14 eV (12%) on average, and by up to 1.6 eV. Finer k-points moved 16 layers' energies by at most 0.02 eV (0.3% on average). The layer is a perfect crystal with at most three molecules in its cell, on a flat face. So small a cell can space the heads unevenly, which overstates a layer's crowding. A real layer has disordered chains, domains and pinholes, and may rebuild the face, as thiolates do on Cu, Ag and Au by binding adatoms. The search started from the stated form of the head, with acidic protons free to move, so another form may be lower. No barrier to forming the layer, or to its falling apart, was calculated. The energies leave out the entropy that a gas loses on binding, and any solvent, so they don't by themselves say which density forms. ", "face": {"name": "bare Mo(110)", "made": "The slab was cut from the bulk crystal, with 4 atomic layers. The lowest 2 are held at the bulk's places. It keeps the lattice constants of r²SCAN+rVV10, and was relaxed again in each layer's own cell."}, "molecule": {"formula": "C₁₁H₂₄OS", "smiles": "SCCCCCCCCCCCO", "R": "11-hydroxyundecyl"}, "equation": "R–SH → RS* + ½ H₂", "notation": "* marks what is on the face, and a negative energy is downhill from the clean face and the gas. A tilt is from the face's normal, and the thickness runs from the clean face's highest atom to each molecule's highest, both other than H, and is averaged over the cell's molecules. The change of work function is that of the vacuum level over the face, against that under the slab.", "layers": [{"molecules_per_nm²": 4.77, "area_per_molecule_Å²": 21.0, "molecules_in_the_cell": 1, "k_points": "9×10", "energy_of_the_equation_per_molecule_eV": {"rev-vdW-DF2": -3.37, "r²SCAN+rVV10": -3.56, "optB88-vdW": -3.7, "BEEF-vdW": -2.88}, "energy_per_area_in_rev-vdW-DF2_eV_per_nm²": -16.1, "change_of_work_function_eV": {"rev-vdW-DF2": -2.75, "r²SCAN+rVV10": -2.84, "optB88-vdW": -2.7, "BEEF-vdW": -2.55}, "work_function_of_the_clean_slab_eV": {"rev-vdW-DF2": 4.83, "r²SCAN+rVV10": 4.76, "optB88-vdW": 4.85, "BEEF-vdW": 4.79}, "tilt_of_each_tail_degrees": [35], "thickness_Å": 14.5, "gauche_bonds_within_the_cell's_tails": 0, "each_molecule's_bonds_to_the_face_Å": ["S–Mo 2.45, S–Mo 2.48, S–Mo 2.49"], "packings_relaxed_with_the_potential": 56, "DFT's_other_packings_above_it_eV_per_molecule": [0.0, 0.04]}, {"molecules_per_nm²": 4.09, "area_per_molecule_Å²": 24.5, "molecules_in_the_cell": 2, "k_points": "4×9", "energy_of_the_equation_per_molecule_eV": {"rev-vdW-DF2": -3.38, "r²SCAN+rVV10": -3.58, "optB88-vdW": -3.68, "BEEF-vdW": -2.93}, "energy_per_area_in_rev-vdW-DF2_eV_per_nm²": -13.8, "change_of_work_function_eV": {"rev-vdW-DF2": -3.1, "r²SCAN+rVV10": -3.17, "optB88-vdW": -3.05, "BEEF-vdW": -2.92}, "work_function_of_the_clean_slab_eV": {"rev-vdW-DF2": 4.83, "r²SCAN+rVV10": 4.77, "optB88-vdW": 4.86, "BEEF-vdW": 4.8}, "tilt_of_each_tail_degrees": [43, 45], "thickness_Å": 12.9, "gauche_bonds_within_the_cell's_tails": 0, "each_molecule's_bonds_to_the_face_Å": ["S–Mo 2.39, S–Mo 2.41, S–Mo 2.64, S–Mo 2.80", "S–Mo 2.42, S–Mo 2.46, S–Mo 2.49"], "packings_relaxed_with_the_potential": 78, "DFT's_other_packings_above_it_eV_per_molecule": [0.0, 0.05]}, {"molecules_per_nm²": 3.58, "area_per_molecule_Å²": 28.0, "molecules_in_the_cell": 1, "k_points": "7×9", "energy_of_the_equation_per_molecule_eV": {"rev-vdW-DF2": -3.5, "r²SCAN+rVV10": -3.67, "optB88-vdW": -3.8, "BEEF-vdW": -3.05}, "energy_per_area_in_rev-vdW-DF2_eV_per_nm²": -12.5, "change_of_work_function_eV": {"rev-vdW-DF2": -1.37, "r²SCAN+rVV10": -1.43, "optB88-vdW": -1.34, "BEEF-vdW": -1.22}, "work_function_of_the_clean_slab_eV": {"rev-vdW-DF2": 4.82, "r²SCAN+rVV10": 4.76, "optB88-vdW": 4.85, "BEEF-vdW": 4.79}, "tilt_of_each_tail_degrees": [50], "thickness_Å": 11.7, "gauche_bonds_within_the_cell's_tails": 0, "each_molecule's_bonds_to_the_face_Å": ["S–Mo 2.45, S–Mo 2.48, S–Mo 2.48"], "packings_relaxed_with_the_potential": 71, "DFT's_other_packings_above_it_eV_per_molecule": [0.14]}], "between_the_densities": {"molecules_per_nm²_with_the_lowest_energy_per_molecule": {"rev-vdW-DF2": 3.58, "r²SCAN+rVV10": 3.58, "optB88-vdW": 3.58, "BEEF-vdW": 3.58}, "one_density_is_within_0.05_eV_of_the_lowest_in_every_method": true, "energy_of_each_added_molecule_eV": {"from 3.58 to 4.09 per nm²": {"rev-vdW-DF2": -2.6, "r²SCAN+rVV10": -3.0, "optB88-vdW": -2.9, "BEEF-vdW": -2.1}, "from 4.09 to 4.77 per nm²": {"rev-vdW-DF2": -3.3, "r²SCAN+rVV10": -3.5, "optB88-vdW": -3.8, "BEEF-vdW": -2.6}}, "note": "An added molecule's energy is a small difference between two layers, which magnifies their errors several times."}, "structure_of_one_layer": {"molecules_per_nm²": 4.77, "cell_Å": [[0.908, 5.134, 0.0], [-3.63, 2.567, 0.0], [0.0, 0.0, 42.0]], "atoms_Å": ["Mo -2.72 3.85 1.00 held", "Mo -1.82 5.13 3.22 held", "Mo -1.81 1.29 5.45", "Mo -0.91 2.57 7.63", "Mo 0.00 3.85 1.00 held", "Mo 0.00 0.00 3.22 held", "Mo -2.72 3.85 5.46", "Mo -1.82 5.15 7.62", "Mo -1.82 1.28 1.00 held", "Mo -0.91 2.57 3.22 held", "Mo -0.01 3.84 5.44", "Mo -0.01 0.01 7.62", "S -1.41 8.68 9.44", "C -0.83 8.04 11.12", "C -1.90 7.14 11.72", "C -1.56 6.73 13.16", "C -2.66 5.88 13.81", "C -2.35 5.51 15.26", "C -3.44 4.66 15.92", "C -3.13 4.31 17.38", "C -4.22 3.47 18.04", "C -3.93 3.13 19.50", "C -5.01 2.23 20.12", "C -4.70 1.85 21.56", "O -5.79 1.04 22.05", "H 0.12 7.52 10.95", "H -0.64 8.94 11.73", "H -2.02 6.25 11.08", "H -2.87 7.67 11.70", "H -0.60 6.18 13.18", "H -1.40 7.64 13.77", "H -3.62 6.43 13.77", "H -2.82 4.96 13.21", "H -2.19 6.43 15.85", "H -1.38 4.96 15.30", "H -3.58 3.73 15.34", "H -4.40 5.20 15.87", "H -2.99 5.25 17.96", "H -2.17 3.77 17.44", "H -5.19 4.00 17.97", "H -4.36 2.53 17.46", "H -3.85 4.06 20.09", "H -2.95 2.63 19.58", "H -5.11 1.30 19.52", "H -5.99 2.74 20.08", "H -4.59 2.76 22.17", "H -3.75 1.29 21.61", "H -5.49 0.59 22.86"]}, "run_times": ["rev-vdW-DF2 relaxation of a molecule in VASP, with the learned potential PET-MAD-S choosing the steps, 4 runs (37 atoms): 345 to 493 s each on 32 vCPUs (AMD EPYC, Intel Xeon).", "single points of a molecule in VASP, in rev-vdW-DF2, optB88-vdW, BEEF-vdW (37 atoms): 361 s on 32 vCPUs (AMD EPYC).", "single points of a molecule in VASP, in r²SCAN+rVV10 (37 atoms): 386 s on 32 vCPUs (Intel Xeon).", "rev-vdW-DF2 relaxation of a molecule in VASP, with the learned potential PET-MAD-S choosing the steps (2 atoms): 160 s on 8 vCPUs (AMD EPYC).", "single points of a molecule in VASP, in rev-vdW-DF2, optB88-vdW, BEEF-vdW (2 atoms): 206 s on 8 vCPUs (AMD EPYC).", "single points of a molecule in VASP, in r²SCAN+rVV10 (2 atoms): 183 s on 8 vCPUs (AMD EPYC).", "search over packings with the learned potential PET-MAD-S and D3, 2 runs (48 to 52 atoms): 204 to 302 s each on 16 vCPUs (AMD EPYC).", "rev-vdW-DF2 relaxation in VASP, with the learned potential PET-MAD-S choosing the steps, 11 runs (12 to 48 atoms): 832 to 3,658 s each on 16 vCPUs (AMD EPYC).", "single points in VASP, in rev-vdW-DF2, optB88-vdW, BEEF-vdW, 6 runs (12 to 48 atoms): 2,271 to 5,576 s each on 16 vCPUs (AMD EPYC).", "single points in VASP, in r²SCAN+rVV10, 6 runs (12 to 100 atoms): 1,374 to 7,705 s each on 32 vCPUs (AMD EPYC, Intel Xeon).", "single points in VASP, in rev-vdW-DF2, with spin (48 atoms): 984 s on 16 vCPUs (AMD EPYC).", "search over packings with the learned potential PET-MAD-S and D3 (100 atoms): 525 s on 32 vCPUs (AMD EPYC).", "rev-vdW-DF2 relaxation in VASP, with the learned potential PET-MAD-S choosing the steps, 6 runs (52 to 100 atoms): 600 to 4,651 s each on 32 vCPUs (AMD EPYC, Intel Xeon).", "single points in VASP, in rev-vdW-DF2, optB88-vdW, BEEF-vdW, 4 runs (52 to 100 atoms): 1,403 to 4,494 s each on 32 vCPUs (AMD EPYC).", "single points in VASP, in rev-vdW-DF2, with spin, 2 runs (52 to 100 atoms): 590 to 1,508 s each on 32 vCPUs (AMD EPYC, Intel Xeon)."]}